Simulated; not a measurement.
{"formula": "Ba4SrRu3O12", "space_group": "P6_3mc", "property": "Bader charges", "method": {"name": "r²SCAN, with Bader's analysis of the density", "program": "our DFT code", "known_error": "In our tests on over 100 crystals, our DFT code's and VASP's mean charges of an element differed by 0.01 e in the median, and by about 0.3 e at most, in perchlorates, where our DFT code's match a calculation with all the electrons."}, "notes": ["Sites are numbered by element in the order of the structure's list, and are given only where an element's atoms differ by 0.05 e or more.", "A Bader charge is not an oxidation state: in a salt it's usually smaller, and in an alloy it also counts how the atoms share the space.", "Our own script averages the atoms' charges, and gives any maximum of the density on a bond between two like atoms of a non-metal or metalloid to those atoms.", "The remaining notes are on the crystal's structure and ground state.", "r²SCAN can choose the wrong magnetic order, or give one to a crystal that really has none."], "caution": "The crystal's structure or ground state is in some doubt; see the notes after the results.", "structure": {"cell": {"a": 5.878, "c": 19.72}, "sites": [["Ba", "2a", 0, 0, 0], ["Ba", "2b", "1/3", "2/3", 0.1241], ["Ba", "2b", "1/3", "2/3", 0.3439], ["Ba", "2b", "1/3", "2/3", 0.738], ["Sr", "2b", "1/3", "2/3", 0.9311], ["Ru", "2a", 0, 0, 0.1725], ["Ru", "2a", 0, 0, 0.303], ["Ru", "2b", "1/3", "2/3", 0.5594], ["O", "6c", 0.1549, 0.8451, 0.855], ["O", "6c", 0.1555, 0.8445, 0.2352], ["O", "6c", 0.1662, 0.8338, 0.6195], ["O", "6c", 0.486, 0.514, 0.507]], "relaxed_in": "r²SCAN", "starting_structure": "a guess, made by putting other elements into another crystal's structure, and relaxing or resizing it with learned potentials"}, "values": {"mean_charges_e": {"Ba": 1.61, "Sr": 1.58, "Ru": 1.97, "O": -1.16}, "charges_of_unlike_sites_e": {"Ru1": 1.86, "Ru2": 1.97, "Ru3": 2.08}, "mean_basin_volumes_Å3": {"Ba": 23.1, "Sr": 14.9, "Ru": 9.9, "O": 13.2}}, "ground_state": {"method": "r²SCAN", "program": "our DFT code", "energy_above_hull_meV_per_atom": 5, "magnetic_order": "ferrimagnetic"}, "notes_on_the_results": {"notes": ["The remaining notes are on the crystal's structure and ground state.", "Without a U, the gap in r²SCAN of a compound with moments on an open d shell can be several times too narrow.", "The ground state leaves out spin–orbit coupling, which is strong on Ru, and can change or remove the moments, and with them the order and any gap."]}, "run_times": {"this_property": ["Our DFT code, r²SCAN single point with Bader charges (40 atoms, 96 k-points, spin-polarised): 1.8 min on 16 vCPUs (AMD EPYC)."]}}